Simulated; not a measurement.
{"reaction": "Ru(cyclo[CHCHCHCHN])(EtCp) + Si(OH)(NH2)3 → Ru(cyclo[CHCHCHCHN])(OSi(NH2)3) + EtCpH", "site": "Si(OH)(NH2)3 stands for a silanol on nitride. The surface is silicon nitride.", "what": "Exchange. It breaks Ru–C and H–O, and makes Ru–O and H–C.", "abbreviations": {"EtCpH": "1-ethylcyclopentadiene, C7H10", "EtCp": "ethylcyclopentadienyl, C7H9"}, "about": "In area-selective deposition, unwanted growth often starts at a few sites or flaws of the surface that should stay bare. This is one first reaction at such a site, of a precursor, a fragment of one, an inhibitor, a co-reactant or a by-product. The second reactant is a small molecule that stands for one site of a surface, and its other groups only cap the bonds that would go on into the solid. It's free in the gas, so it lacks the solid's stiffness, crowding and neighbouring sites, and a cap that bends round and binds can set a value or a trend. Each molecule is taken as a monomer, though some dimerise, as many of Al's do. The entropies and rates are those of two free molecules, so they don't give a chance of sticking to a surface. The reaction was listed by rule, so the same pair may react faster in another way, and its molecules may never have been made. A complex may be held by a cap, and needn't be the lowest. Formulas show which atoms were joined at the start, and no multiple bonds.", "method": {"program": "PySCF 2.15.1, in Gaussian basis sets with density fitting. Elements beyond Kr have scalar-relativistic core potentials, and lighter ones no relativity.", "search": "The learned potential OrbMol-v2 searched each molecule's shapes, conformers and spins. It sought the path from random guesses with the bonds half made, and by drawing the free molecules together, and followed each saddle down on both sides. Isomers of one complex are taken to interconvert freely.", "structures": "The lowest few forms of each molecule and the lowest path's saddles were relaxed in ωB97X-D3(BJ), in def2-TZVP with def2-SVP on C and H. So were that path's intermediates, and the reactants' complex and the deepest one where the potential binds them by over 34 kJ/mol, in one whole spin. That functional also gave the harmonic vibrations (by finite differences), the dipoles, the Mayer bond orders and the Hirshfeld charges, whose free atoms are spherical, spin-restricted Hartree–Fock ones.", "energies": "Single points on those structures in def2-TZVPD, with no counterpoise correction. ωB97M-V is the main method, and each molecule has the spin that is lowest in it. Open shells are unrestricted, and so is a singlet saddle, pair's complex or molecule with a partly filled d shell, where ωB97X-D3(BJ) finds that lower. Those states were tested for stability only in that functional, from which the others start. The d⁰ molecules of Cr, Ru and Os were tested too, unless a doubt says otherwise, but are taken as open shells only where all four functionals prefer that by 8 kJ/mol or more, since exact exchange favours it. Other singlet molecules are restricted and untested. r²SCAN has no exact exchange, and usually puts barriers too low. Spin–orbit coupling is left out, but for the levels of free O, OH and halogen atoms, which are from separate first-order PBE0 runs in our DFT code.", "thermal_terms": "Ideal gases at 1 bar, of rigid rotors with unscaled harmonic vibrations, each in one conformer. The entropy of modes under about 100 cm⁻¹ is damped by Grimme's formula. All the methods share these terms.", "rates": "Transition-state theory from the free reactants over each saddle, with Eckart's tunnelling. That is in series with their meeting, as hard spheres 5 Å across, and with the products' parting, by detailed balance with such a meeting (or for a single product, with its falling apart at kT/h). They're forward rates, in the limit of high pressure, with any complex in a steady state. An error of 10 kJ/mol changes one eightfold at 300 °C. The shared entropies' error can be tenfold too, and isn't in the spread."}, "known_errors": ["Against measurements on small molecules, ωB97M-V missed three of our five marks. Its reaction enthalpies are off by 7 kJ/mol on average (8%) in 27 cases with no transition metal, which passed, and by 20 (24%) in 14 with one, which missed. Its 16 rates of abstraction are off threefold on average, which passed. Its 12 other rates are off twentyfold, and their changes between like cases by 106%, which missed. The worst are its only two of transition metals: Ti(NMe2)4 with NH3 is ten million times too slow, for no known reason, and Fe(CO)4 with H2, which changes spin, 20,000 times too fast. Its 20 activation energies are off by 7 kJ/mol (42%), which missed. In that order CCSD(T), which lacks that Ti case, is off by 6%, 16%, elevenfold, eightfold and 21%. Four more cases have no calculated rate. Nearly all the rates are of silanes and germanes, and none is of Mo, W, Ru, Rh or Ir, nor of an exchange between centres, a silylation, an addition to an oxo or a transfer of O.", "In 47 random cases with a rate, most of them small, a separate search from other random starts gave one over ten times higher in 1 (2%), by 300,000 times, and over ten times lower in 2.", "DFT refines only the potential's lowest saddle for a stage, unless that fails. ", "No site's model was checked against a measurement on a surface. So a small difference between two sites may be chance."], "molecules": {"Ru(cyclo[CHCHCHCHN])(EtCp)": {"spin": "singlet", "reacting_bonds": ["Ru–C 2.16 Å, order 0.53; summed over that group's 5 donor atoms, 2.51"], "charges_e": ["Ru +0.31"], "dipole_D": 1.69, "symmetry_number": 1}, "Si(OH)(NH2)3": {"spin": "singlet", "reacting_bonds": ["H–O 0.96 Å, order 0.94"], "dipole_D": 1.44, "symmetry_number": 1}, "Ru(cyclo[CHCHCHCHN])(OSi(NH2)3)": {"spin": "singlet", "reacting_bonds": ["Ru–O 1.99 Å, order 0.62"], "charges_e": ["Ru +0.35"], "dipole_D": 1.98, "symmetry_number": 1}, "EtCpH": {"spin": "singlet", "reacting_bonds": ["H–C 1.11 Å, order 0.92"], "dipole_D": 0.76, "symmetry_number": 1}}, "reaction_enthalpy_at_298_K_kJ_mol": {"ωB97M-V": 200.9, "PW6B95-D3(BJ)": 202.4, "PBE0-D3(BJ)": 201.2, "r²SCAN-D4": 188.6, "range": "13.8 kJ/mol, 7% of their mean size", "signs": "agree"}, "of_which_zero_point_kJ_mol": -1.9, "reaction_entropy_at_298_K_J_mol_K": 10.0, "ωB97M-V_reaction_free_energy_at_1_bar_kJ_mol": {"100 °C": 197.6, "200 °C": 197.4, "300 °C": 197.5, "400 °C": 197.7}, "paths": [{"whole_spin": "singlet", "tries": 248, "path": "The lowest found. A lower one may exist.", "stages": [{"saddle_between": "the reactants' complex and the products' complex, by descents on the potential, whose saddle is like this one", "imaginary_mode_cm-1": "1375i", "enthalpy_over_the_free_reactants_at_298_K_kJ_mol": {"ωB97M-V": 165.9, "PW6B95-D3(BJ)": 170.3, "PBE0-D3(BJ)": 153.8, "r²SCAN-D4": 139.6, "range": "30.7 kJ/mol, 20% of their mean size", "signs": "agree"}, "of_which_zero_point_kJ_mol": -7.6, "entropy_at_298_K_J_mol_K": -211.7, "parting": ["Ru–C 2.37 Å, order 0.45; summed over that group's 5 donor atoms, 0.93", "H–O 1.21 Å, order 0.41"], "forming": ["Ru–O 2.17 Å, order 0.40", "H–C 1.40 Å, order 0.50"], "other_bonds_between_the_two": ["Ru–N 2.16 Å, order 0.46"], "charge_on_the_first_reactants_atoms_e": -0.01, "structure_Å": "Ru 0.00 0.00 0.00; C 3.51 4.20 1.29; H 3.64 3.72 0.31; H 4.49 4.62 1.59; H 2.82 5.05 1.16; C 2.99 3.22 2.33; H 2.90 3.72 3.31; H 3.73 2.41 2.49; C 1.65 2.60 2.00; C 0.77 2.98 1.02; H 0.90 3.82 0.33; C -0.39 2.09 1.05; H -1.35 2.33 0.59; C -0.19 1.19 2.11; H -0.96 0.57 2.58; C 1.13 1.41 2.67; H 1.40 1.13 3.69; C -2.09 -0.34 -0.38; H -2.89 0.39 -0.23; C -1.63 -1.32 0.56; H -2.02 -1.52 1.56; C -0.60 -2.02 -0.12; H 0.02 -2.83 0.28; N -0.40 -1.55 -1.40; C -1.32 -0.51 -1.56; H -1.40 0.02 -2.50; N 2.87 -1.25 -1.59; H 2.01 -1.68 -1.93; H 3.60 -1.93 -1.48; Si 2.71 -0.02 -0.42; N 1.49 1.07 -1.14; H 1.54 2.03 -0.84; H 1.40 1.02 -2.15; N 4.25 0.61 -0.10; H 4.45 1.10 0.75; H 4.94 0.78 -0.82; O 1.91 -0.35 0.96; H 1.74 0.45 1.86"}], "lowest_complexes_found": [{"what": "the reactants' complex", "enthalpy_over_the_free_reactants_at_298_K_kJ_mol": {"ωB97M-V": -38.5, "PW6B95-D3(BJ)": -35.7, "PBE0-D3(BJ)": -41.1, "r²SCAN-D4": -40.2, "range": "5.4 kJ/mol, 14% of their mean size", "signs": "agree"}, "entropy_at_298_K_J_mol_K": -180.9, "parting": ["Ru–C 2.15 Å, order 0.52; summed over that group's 5 donor atoms, 2.55", "H–O 0.98 Å, order 0.89"], "forming": ["Ru–O 3.77 Å, order 0.00", "H–C 3.12 Å, order 0.00"], "charge_on_the_first_reactants_atoms_e": 0.08}]}], "rates": {"°C": [100, 200, 300, 400], "log10_rate_constant_cm3_per_molecule_and_s": {"ωB97M-V": [-40.8, -35.8, -32.5, -30.2], "PW6B95-D3(BJ)": [-41.4, -36.3, -32.9, -30.5], "PBE0-D3(BJ)": [-39.1, -34.5, -31.4, -29.3], "r²SCAN-D4": [-37.1, -32.9, -30.1, -28.2], "range": [4.3, 3.4, 2.8, 2.3]}, "ωB97M-V_log10_chance_per_collision": [-31.2, -26.3, -23.0, -20.7], "ωB97M-V_limited_at_300_°C_by": "a saddle", "ωB97M-V_tunnelling_factor_at_the_highest_saddle": [1.0, 1.0, 1.0, 1.0]}, "doubts": ["Some of these results are doubtful; see the notes after them."], "notes_on_the_results": {"doubts": ["In the product the new group has bent back and binds the metal again (Ru–N 2.18 Å, order 0.42), which lowers its enthalpy and entropy. A surface may not allow that, unless it's by a neighbouring group of the site itself.", "The highest saddle is also held by another of the model's groups (Ru–N 2.16 Å, order 0.46). Unless that is a neighbouring group of the site itself, a surface may not offer it, so the saddle may lie too low.", "On the potential the singlet saddle's descent towards the reactants stops in a strained form, about 139 kJ/mol over them. The way between the two wasn't sought, so the barrier may be higher."]}, "run_times": ["search over shapes, conformers and spins, with the learned potential OrbMol-v2 (26 atoms): 200 s on 16 vCPUs (AMD EPYC).", "ωB97X-D3(BJ) relaxations and vibrations, and single points in four functionals, in PySCF, 2 runs (12 to 26 atoms): 212 to 8,035 s each on 8 vCPUs (AMD EPYC).", "search over shapes, conformers and spins, with the learned potential OrbMol-v2, 3 runs (12 to 21 atoms): 25 to 158 s each on 4 vCPUs (AMD EPYC, Intel Xeon).", "ωB97X-D3(BJ) relaxations and vibrations, and single points in four functionals, in PySCF (21 atoms): 1,931 s on 16 vCPUs (AMD EPYC).", "ωB97X-D3(BJ) relaxations and vibrations, and single points in four functionals, in PySCF (17 atoms): 633 s on 4 vCPUs (AMD EPYC).", "search for a reaction's path, with the learned potential OrbMol-v2, 2 runs (38 atoms): 3,868 to 3,871 s each on 16 vCPUs (AMD EPYC).", "ωB97X-D3(BJ) saddle search and vibrations, and single points in four functionals, in PySCF (38 atoms): 5,813 s on 32 vCPUs (AMD EPYC).", "ωB97X-D3(BJ) relaxation of a complex, its vibrations, and single points in four functionals, in PySCF (38 atoms): 7,140 s on 32 vCPUs (AMD EPYC)."]}